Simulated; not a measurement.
{"property": "structure and energy of a dislocation's core", "host": "SiC", "host_structure": "zinc-blende", "dislocation": "Frank partial of vacancy type", "burgers_vector": "1/3⟨111⟩, 2.52 Å long", "line": "⟨110⟩", "fault_plane": "{111}", "form": "Si core: 5/7 ring, with every atom fourfold; C core: another bonding, which relaxed from the start '5/7 ring, with every atom fourfold' (rings as seen along the line)", "series": "The Frank partial of vacancy type by host and by form, and the dislocations of 3C-SiC.", "cell": "A periodic cell of 308 atoms, 6.2 Å long along the line, has two straight dislocations of opposite sign, joined by a ribbon of intrinsic stacking fault. Each lies 13 Å from the nearest other, and the cell was strained to cancel its mean stress, except along the line. The two cores are chemically unlike.", "method": "Plane-wave PAW DFT, at 0 K, with no vibrations or spin–orbit coupling. Every run has a cutoff of 330 eV (the middle of its fade, and below the program's default for many elements) and Gaussian smearing of 0.01 eV. r²SCAN relaxed the structures, at its own lattice. The values in HSE06 and a dielectric-dependent r²SCAN hybrid (15.3% exact exchange, which is 1/ε∞ in r²SCAN) are single points on those. Each supercell's energy follows the DFT code's search for lower electronic states, magnetic ones included. Forces are under 0.005 eV/Å on a 1×1×2 k-mesh that is shifted by a quarter step. The final energies and bands are on Γ-centred meshes, of 1×1×6 in r²SCAN, and 1×1×4 in HSE06 and the dielectric-dependent r²SCAN hybrid.", "search": "Classical potentials, fitted to other crystals of this sort or to this one, relaxed 7346 starts from elasticity, some after heating. DFT relaxed 3 of their low or well-known forms. The learned potential PET-MAD then relaxed 320 random leaps from the lowest, and DFT relaxed 2 of its other forms. Only neutral, stoichiometric cells of this period were tried.", "definition": "Energies are for each Å of one dislocation, as the mean of the two. The excess is over the same atoms in the perfect crystal, and depends on this cell. The core's energy is that less the array's anisotropic elastic energy and the fault's, such that a lone dipole of width d along x has 2 E_core + 2 K ln(d/b) + γd. So it depends on the choice of b as the core's radius. The excess volume is the cell's over the crystal's for the same atoms, at the crystal's length along the line. It includes the change that would cancel the relaxation's leftover stress, by linear elasticity. Forms are compared by the core's energy, with r²SCAN's elastic and fault energies in every method.", "known_errors": "This kind of calculation missed its check against measurements. Only 4 of 11 HSE06 level depths were within a factor of 1.5 (median error 61%), and those of partials in CdTe, ZnSe and GaN, which charge each other in these cells, were 680–850% too deep. r²SCAN matched 9 of 11 imaged forms, no better than guessing, missing AlN's edge and GaN's mixed core. Two spacings in CdTe were 1% and 11% too wide. Energies and bond lengths are unchecked. For the lowest forms of 12 partials and Lomer dislocations, a cell with 1.8 times the atoms changed the core's energy by 0.005 eV/Å (2%) on average, and the array's HSE06 gap by 0.05 eV (5%). Split and metallic cores can change several times as much. In 19 random cases, twice as many leaps from another seed found a lower form twice, by up to 0.015 eV/Å (4%), and once missed the first search's, by 0.07 eV/Å (12%). In 58 tests of r²SCAN, PBEsol and RPBE on small cells, these settings gave forces within 0.5% of those at 600 eV with the default cores.", "doubts": ["Some of these results are doubtful; see the notes after them."], "excess_energy_eV_per_ang": {"r²SCAN": 2.796, "HSE06": 2.804, "dielectric-dependent r²SCAN hybrid": 2.896}, "agreement": "They span 0.100 eV/Å, or 4% of their mean size.", "in_r²SCAN": {"core_energy_eV_per_ang": 2.269, "elastic_energy_eV_per_ang": 0.518, "prefactor_K_eV_per_ang": 0.79, "fault_energy_mJ_per_m2": 15, "excess_volume_ang3_per_ang": 1.7, "crystal": {"lattice_ang": {"a": 4.356}, "stiffness_GPa": {"C11": 413, "C12": 134, "C44": 260}}}, "forms": {"energy_over_r²SCAN's_lowest_form_eV_per_ang": {"Si core: a bonding that a classical potential proposed, split or spread over 6 Å; C core: a bonding that a classical potential proposed, split or spread over 5 Å": {"r²SCAN": 0.0, "HSE06": 0.0, "dielectric-dependent r²SCAN hybrid": 0.0}, "Si core: 5/7 ring, with every atom fourfold; C core: another bonding, which relaxed from the start '5/7 ring, with every atom fourfold' (rings as seen along the line)": {"r²SCAN": 0.366, "HSE06": 0.373, "dielectric-dependent r²SCAN hybrid": 0.385}}, "agreement": "No method puts another form more than 0.005 eV/Å below r²SCAN's lowest.", "caution": "Some of these results are doubtful; see the notes after them.", "notes_on_the_results": {"caution": ["The forms' two cores ended from 17 to 20 Å apart along x. The elastic term makes up for that only roughly: one 60° core of Si differed by 0.06 eV/Å (18%) between 17 and 21 Å."]}}, "Kohn_Sham_levels": {"about": "In eV above the perfect crystal's valence edge, as the potential at the atoms farthest from the cores places it, and at the mesh's k-points. They include the shifts from the array's strain and its fault. Where has_gap is false, bands overlap or are partly filled. bands has up to four filled and four empty ones that reach into the gap (in a magnetic cell each is one spin's), each as its lowest and highest level, its filling, and at its end nearest mid-gap its shares within 2.3 bonds of the Si core and the C core (where an even spread gives 0.12).", "r²SCAN": {"crystal's_gap": 1.72, "highest_filled_level": 1.83, "lowest_empty_level": 1.91, "has_gap": false, "sum_of_the_moments'_sizes_muB": 0.36}, "HSE06": {"crystal's_gap": 2.23, "highest_filled_level": 2.22, "lowest_empty_level": 2.32, "has_gap": true, "sum_of_the_moments'_sizes_muB": 0.36, "bands": [[0.7, 0.87, 1.0, 0.0, 0.87], [0.74, 0.98, 1.0, 0.0, 0.88], [0.81, 2.22, 1.0, 0.95, 0.0], [0.93, 2.22, 1.0, 0.72, 0.01]]}, "dielectric-dependent r²SCAN hybrid": {"crystal's_gap": 2.6, "highest_filled_level": 2.3, "lowest_empty_level": 2.7, "has_gap": true, "sum_of_the_moments'_sizes_muB": 0.79}}, "structure_in_r²SCAN": {"about": "z is along the line, and y normal to {111}. The atoms nearest to a core are given as element, x, y and z in Å from its middle, and Löwdin charge in e (less the cell's mean). Atoms count as bonded within 1.2 times the crystal's bond, and like ones that share no unlike neighbour within 1.22 times their covalent radii's sum and 1.4 bonds (1.5 if both lack a neighbour). A core is named after the element of most of its oddly bonded atoms.", "cell_ang": [[17.04, -16.1, -1.76], [15.25, 16.1, 1.34], [0.0, 0.0, 6.16]], "Si core": {"period_ang": 3.08, "in_6.16_ang_of_line": {"rings_of_3_4_5_or_7_atoms": {"5": 4, "7": 6}, "atoms_without_their_four_usual_neighbours": {"Si bonded to 2 C and 2 Si": 4}}, "shortest_and_longest_bonds_ang": {"Si–C": [1.79, 2.16], "Si–Si": [2.2, 2.34]}, "least_and_greatest_bond_angle_deg": [83, 138], "least_and_greatest_Voronoi_volume_percent_over_the_crystal's": [-10.9, 17.5], "electron's_potential_energy_around_it_over_the_far_atoms'_eV": -0.08, "atoms": ["Si -0.68 -0.66 2.14 0.58", "Si -0.68 -0.66 5.22 0.58", "C 0.92 -1.19 2.94 -1.00", "C 0.92 -1.19 6.02 -1.00", "Si -1.41 0.84 3.57 0.56", "Si -1.41 0.84 0.49 0.56", "Si 1.71 -0.31 1.43 0.96", "Si 1.71 -0.31 4.51 0.96", "C 1.56 1.83 1.61 -0.96", "C 1.56 1.83 4.69 -0.96", "C -2.07 -1.83 1.79 -1.06", "C -2.07 -1.83 4.87 -1.06", "Si 0.74 2.71 3.19 1.00", "Si 0.74 2.71 0.11 1.00", "C -1.12 2.60 3.33 -1.04", "C -1.12 2.60 0.25 -1.04", "C -3.15 0.44 0.30 -1.10", "C -3.15 0.44 3.39 -1.10", "Si 0.79 -3.18 3.10 1.02", "Si 0.79 -3.18 0.02 1.02", "Si -3.01 -1.36 0.25 1.11", "Si -3.01 -1.36 3.33 1.11"]}, "C core": {"period_ang": 6.16, "in_6.16_ang_of_line": {"rings_of_3_4_5_or_7_atoms": {"5": 3, "7": 6}, "atoms_without_their_four_usual_neighbours": {"C bonded to 1 C and 2 Si": 2, "C bonded to 2 C and 2 Si": 2}}, "shortest_and_longest_bonds_ang": {"Si–C": [1.76, 2.09], "C–C": [1.5, 1.75]}, "least_and_greatest_bond_angle_deg": [90, 133], "least_and_greatest_Voronoi_volume_percent_over_the_crystal's": [-17.6, 13.6], "electron's_potential_energy_around_it_over_the_far_atoms'_eV": 0.11, "atoms": ["C -0.15 0.03 2.57 -0.47", "C -0.26 0.24 5.23 -0.60", "C 0.15 -0.71 4.14 -0.51", "C 0.24 -0.86 1.42 -0.67", "Si 1.04 1.51 5.80 1.06", "Si 1.07 1.53 2.77 1.04", "Si -1.84 0.66 1.82 1.00", "Si 2.00 -0.60 1.22 1.10", "Si 2.01 -0.59 4.28 1.10", "Si -1.95 0.75 4.84 1.03", "C 1.96 1.20 1.21 -1.11", "C 2.03 1.20 4.30 -1.11", "Si -0.03 -2.56 4.42 1.03", "Si -0.02 -2.62 1.39 1.04", "C -2.77 -0.04 0.22 -0.97", "C -2.81 -0.04 3.28 -0.99", "C 2.77 -1.21 5.85 -1.10", "C 2.82 -1.21 2.77 -1.11", "C -1.79 2.73 1.52 -0.99", "C -1.85 2.78 4.60 -1.00", "Si -2.69 -2.07 0.02 1.01", "C 0.83 -3.32 5.97 -1.04", "Si -2.71 -2.08 3.10 1.01", "C -1.87 -2.88 4.60 -1.01", "C 0.81 3.35 5.99 -1.04", "C -1.88 -2.90 1.53 -1.02", "C 0.81 3.36 2.92 -1.04", "C 0.84 -3.37 2.91 -1.05"]}}, "notes_on_the_results": {"doubts": ["In r²SCAN this cell has little or no gap, so its energy and structure may depend on the few k-points along the line, and a hybrid's gap or moments there can be false.", "The DFT code warned of gap_may_close in HSE06 and the dielectric-dependent r²SCAN hybrid."]}, "run_times": ["r²SCAN relaxations of a clean dipole's atoms and cell, in the DFT code, 4 runs (308 to 312 atoms): 604 to 1,884 s each on 8 vCPUs (AMD EPYC).", "r²SCAN band edges of a clean dipole, in the DFT code, 2 runs (308 atoms): 139 to 141 s each on 16 vCPUs (AMD EPYC).", "r²SCAN band edges of a clean dipole, in the DFT code (308 atoms): 40 s on one H200.", "r²SCAN single point of a clean dipole, with a search for lower electronic states, in the DFT code (308 atoms): 415 s on 16 vCPUs (AMD EPYC).", "HSE06 single point of a clean dipole, with a search for lower electronic states, in the DFT code (308 atoms): 54 s on one H200.", "dielectric-dependent r²SCAN hybrid single point of a clean dipole, with a search for lower electronic states, in the DFT code (308 atoms): 76 s on one H200.", "r²SCAN relaxations of the stacking fault alone, in the DFT code (12 atoms): 25 s on 8 vCPUs (AMD EPYC).", "a search for other forms of the cores, with the learned potential PET-MAD, 2 runs (308 to 312 atoms): 539 to 541 s each on 16 vCPUs (AMD EPYC).", "r²SCAN single point of the perfect supercell, with a search for lower electronic states, in the DFT code (336 atoms): 122 s on 16 vCPUs (AMD EPYC).", "HSE06 single point of the perfect supercell, with a search for lower electronic states, in the DFT code (336 atoms): 19 s on one H200.", "dielectric-dependent r²SCAN hybrid single point of the perfect supercell, with a search for lower electronic states, in the DFT code (336 atoms): 31 s on one H200."]}